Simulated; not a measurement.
{"material": "Pnma YScO₃(001) on F-43m InSb(110)", "family": "junctions of semiconductors and insulators", "design": {"substrate": "InSb", "film": "YScO3", "fit": 1}, "method": "One abrupt interface between two stoichiometric slabs in vacuum, at 0 K, with the film strained to the substrate. Indices are on the axes of each space group's standard setting. Each crystal was relaxed beforehand in r²SCAN+rVV10 in VASP. The learned potential PET-MAD ranked its faces and endings, and with D3 chose the arrangement, and but for magnetic metals and some other magnets set the film's thinning and inner displacements and each slab's far face, which DFT holds as they are. r²SCAN+rVV10 in our DFT code (PAW, 480 eV, dipole correction) relaxed up to 6 Å on each side of the interface, and the same atoms of each slab alone, for up to three pairs of endings. The values are those of the pair with the highest work of separation less the cost of its two cuts, which is the potential's less what the bare slabs gain in DFT. Band edges are those of the unstrained bulk crystals in HSE06, plus any spin–orbit shift from r²SCAN in VASP, lined up by the atoms' potentials in each slab's middle, and followed to the interface along any field there.", "check_against_measurements": {"summary": "The valence offsets were compared with published measurements on 103 pairs, whatever face was measured, and the conduction offsets on 40, many of them derived from measured gaps. They were 0.91 and 0.93 eV off (root mean square). Half of the valence offsets were within 0.38 eV, but 19 missed by over 1 eV, and the worst by 3.9 eV. Sorted afterwards, those with a face that is said to be made neutral by a partly filled plane, or with a warning of a field, did no better than predicting no change, and those with a gap of over 6 eV were about 1.2 eV off. The work and the dipole are unchecked. About a fifth of the library was added after this comparison: most of its magnets, ordered alloys and semimetals, every crystal of over 24 atoms, and those with Pr, Nd or a noble gas.", "properties": {"valence offset": {"bar": "missed, with a mean error in a change of 0.92 eV, against a bar of 0.35 and 1.76 for predicting no change", "least_change_taken_as_resolved": "0.95 eV"}, "conduction offset": {"bar": "missed, with a mean error in a change of 0.70 eV, against a bar of 0.35 and 1.42 for predicting no change", "least_change_taken_as_resolved": "0.95 eV"}}}, "known_limit": "Our DFT code often warns that a k-mesh, which is shifted off Γ, lacks the crystal's symmetry. For 107 bulk crystals with that warning, the HSE06 gaps were within 0.1 eV of VASP's. Its effect on the slabs is untested.", "warnings": ["Nothing tests how far the two crystals would react in time, or whether this interface could be grown. Other faces, endings or oxygen contents can give very different values."], "caution": "Some of these results are doubtful; see the notes after them.", "substrate": {"formula": "InSb", "space_group": "F-43m", "lattice_lengths_A": [6.528, 6.528, 6.528], "face": "(110)", "cells_in_the_ending": 1, "outer_planes_before_relaxing": "InSb, InSb at 2.3 Å", "on_the_relaxed_bare_face": "each element's outermost atom lies at a depth of 0.0 Å for Sb and 0.8 Å for In", "hse06_gap_eV": 0.09, "r2scan_rvv10_gap_without_spin_orbit_coupling_eV": 0.09, "spin_orbit_coupling_included": true, "bare_ionisation_energy_eV": 4.59, "bare_electron_affinity_eV": 4.5}, "film": {"formula": "YScO3", "space_group": "Pnma", "lattice_lengths_A": [5.715, 7.888, 5.417], "face": "(001)", "cells_in_the_ending": 1, "outer_planes_before_relaxing": "O₂, O at 0.3 Å, Y₂Sc₂ at 1.0 Å, O at 1.7 Å", "on_the_relaxed_bare_face": "each element's outermost atom lies at a depth of 0.0 Å for O, 0.5 Å for Y and 0.8 Å for Sc", "note": "The lattice lengths are the unstrained crystal's, and the bare levels the strained film's.", "hse06_gap_eV": 6.3, "r2scan_rvv10_gap_without_spin_orbit_coupling_eV": 5.03, "spin_orbit_coupling_included": true, "bare_ionisation_energy_eV": 6.67, "bare_electron_affinity_eV": 0.36}, "fit": "2 cells of YScO₃(001) on 3 of InSb(110), with [010] along [1-1-2], in 90.4 Å² and 200 atoms; the film is strained by +1.4% and −1.1% in the plane and +0.0% along its normal", "values": {"valence_offset_eV": -2.92, "conduction_offset_eV": 3.3, "work_of_separation_J_per_m2": 0.64, "shortest_distance_across_A": 2.19, "interface_dipole_eV": -0.84, "alignment": "straddling (type I), with the lower conduction edge in InSb and the higher valence edge in InSb"}, "standard_errors": {}, "definitions": {"valence_offset_eV": "The film's valence edge less the substrate's.", "conduction_offset_eV": "The film's conduction edge less the substrate's.", "work_of_separation_J_per_m2": "The energy to part the interface into two relaxed slabs, with the film still strained.", "shortest_distance_across_A": "The shortest distance between an atom of the substrate and one of the film.", "interface_dipole_eV": "How far joining raises the film's levels against the substrate's, from where a common vacuum level puts them."}, "search": ["the learned potential PET-MAD, with D3's dispersion, relaxed 32 placings, and has a work of separation of 0.70 J/m² for this one", "InSb ends, before relaxing and in one cell of its face, in InSb, InSb at 2.3 Å", "YScO₃ ends, before relaxing and in one cell of its face, in O₂, O at 0.3 Å, Y₂Sc₂ at 1.0 Å, O at 1.7 Å"], "other_endings": [], "bonding": "shortest distance across 2.19 Å (O–In, the film's atom first); contacts within 1.17 times their covalent radii and 0.7 Å of both atoms' shortest: O–In 3.3 per nm² at 2.19–2.25 Å, Y–Sb 3.3 per nm² at 3.03–3.76 Å, Sc–Sb 2.2 per nm² at 3.11–3.23 Å", "structure": {"cell_A": [[4.616, 6.528, 0.0], [-9.231, 6.528, 0.0], [0.0, 0.0, 56.0]], "symbols": "In Sb In Sb In Sb In Sb In Sb In Sb In Sb In Sb In Sb In Sb In Sb In Sb In Sb In Sb In Sb In Sb In Sb In Sb In Sb In Sb In Sb In Sb In Sb In Sb In Sb In Sb In Sb In Sb In Sb In Sb O O O Y Sc Sc Y O O O O O O Y Sc Sc Y O O O O O O Y Sc Sc Y O O O O O O Y Sc Sc Y O O O O O O Y Sc Sc Y O O O O O O Y Sc Sc Y O O O O O O Y Sc Sc Y O O O O O O Y Sc Sc Y O O O O O O Y Sc Sc Y O O O O O O Y Sc Sc Y O O O O O O Y Sc Sc Y O O O O O O Y Sc Sc Y O O O O O O Y Sc Sc Y O O O O O O Y Sc Sc Y O O O", "substrate_atoms": 60, "positions_from_the_learned_potential_A": [[-2.31, 10.26, 8.36], [-4.62, 11.63, 7.55], [-4.61, 6.47, 10.05], [-2.3, 8.11, 10.14], [-2.31, 9.79, 12.41], [-4.62, 11.42, 12.41], [-4.62, 6.53, 14.72], [-2.31, 8.16, 14.72], [-2.31, 9.79, 17.03], [-4.62, 11.42, 17.03], [-4.62, 6.53, 19.34], [-2.31, 8.16, 19.34], [-2.31, 9.79, 21.65], [-4.62, 11.42, 21.65], [-4.62, 6.53, 23.95], [-2.31, 8.16, 23.95], [-2.26, 9.66, 26.35], [-4.49, 11.37, 26.25], [-4.98, 6.95, 28.47], [-2.22, 8.1, 28.74], [2.3, 3.73, 8.36], [0.0, 5.1, 7.55], [-4.61, 13.0, 10.05], [-6.92, 8.11, 10.14], [2.31, 3.26, 12.41], [-0.0, 4.9, 12.41], [0.0, 0.0, 14.72], [-6.92, 8.16, 14.72], [-6.92, 9.79, 17.03], [-0.0, 4.9, 17.03], [0.0, 0.0, 19.34], [-6.92, 8.16, 19.34], [2.31, 3.26, 21.65], [-0.0, 4.9, 21.65], [0.0, 0.0, 23.95], [-6.92, 8.16, 23.95], [2.3, 3.42, 26.09], [-0.08, 4.85, 26.16], [-8.93, 6.61, 28.44], [-7.1, 8.79, 28.59], [-2.31, 3.73, 8.36], [-4.62, 5.1, 7.55], [0.01, 6.47, 10.05], [2.31, 8.11, 10.14], [-2.31, 3.26, 12.41], [-4.62, 4.9, 12.41], [0.0, 6.53, 14.72], [-2.31, 1.63, 14.72], [-2.31, 3.26, 17.03], [-4.62, 4.9, 17.03], [0.0, 6.53, 19.34], [2.31, 8.16, 19.34], [-2.31, 3.26, 21.65], [-4.62, 4.9, 21.65], [0.0, 6.53, 23.95], [-2.31, 1.63, 23.95], [-2.39, 3.3, 26.23], [-4.71, 4.96, 26.38], [0.09, 6.49, 28.39], [2.44, 7.9, 28.16], [-0.26, 2.21, 48.45], [2.26, 5.78, 48.45], [-6.8, 9.5, 48.19], [2.53, 7.81, 47.73], [-5.59, 11.04, 47.67], [-7.83, 7.86, 47.68], [0.59, 4.28, 47.65], [0.67, 9.12, 47.39], [-1.43, 3.95, 46.59], [0.23, 6.3, 46.59], [0.91, 2.17, 45.93], [2.68, 4.68, 45.94], [2.95, 7.51, 45.64], [-1.65, 5.86, 45.14], [1.49, 6.07, 44.96], [-0.79, 2.84, 44.97], [-4.53, 12.8, 44.86], [0.11, 4.62, 44.27], [-2.52, 3.32, 43.92], [0.47, 7.54, 43.92], [-0.19, 1.72, 43.31], [2.75, 5.88, 43.31], [-6.8, 9.51, 42.97], [2.41, 7.9, 42.38], [-5.39, 10.96, 42.27], [-7.7, 7.7, 42.27], [0.65, 4.23, 42.16], [0.64, 9.14, 41.57], [-1.36, 3.88, 41.23], [0.31, 6.25, 41.23], [0.95, 2.25, 40.6], [2.62, 4.62, 40.6], [2.95, 7.51, 40.26], [-1.65, 5.87, 39.67], [1.53, 6.06, 39.56], [-0.78, 2.8, 39.56], [-4.51, 12.79, 39.45], [0.12, 4.62, 38.86], [-2.5, 3.35, 38.52], [0.44, 7.51, 38.52], [-0.19, 1.72, 37.89], [2.75, 5.88, 37.89], [-6.8, 9.51, 37.55], [2.41, 7.9, 36.96], [-5.39, 10.96, 36.85], [-7.7, 7.7, 36.85], [0.65, 4.23, 36.74], [0.64, 9.14, 36.15], [-1.36, 3.88, 35.81], [0.31, 6.25, 35.81], [0.95, 2.21, 35.16], [2.62, 4.63, 35.18], [2.92, 7.54, 34.79], [-1.64, 5.86, 34.25], [1.54, 6.07, 34.12], [-0.78, 2.8, 34.15], [-4.51, 12.84, 34.03], [0.18, 4.56, 33.47], [-2.47, 3.66, 33.38], [0.09, 7.29, 33.32], [-0.03, 1.72, 32.42], [2.79, 5.93, 32.43], [-6.73, 9.48, 32.02], [2.68, 7.89, 31.17], [-5.3, 10.93, 31.47], [-7.5, 7.6, 31.4], [0.54, 4.16, 31.4], [0.78, 8.98, 31.3], [-1.36, 3.51, 30.76], [0.52, 6.16, 30.5], [-4.88, 5.47, 48.45], [-2.36, 9.04, 48.45], [-2.18, 6.24, 48.19], [-2.08, 11.07, 47.73], [-0.97, 7.77, 47.67], [-3.22, 4.59, 47.68], [-4.02, 7.55, 47.65], [-3.94, 12.38, 47.39], [-6.04, 7.21, 46.59], [-4.39, 9.56, 46.59], [-3.7, 5.44, 45.93], [-1.94, 7.94, 45.94], [-1.66, 10.77, 45.64], [-6.26, 9.13, 45.14], [-3.13, 9.33, 44.96], [-5.41, 6.1, 44.97], [0.09, 9.53, 44.86], [-4.5, 7.89, 44.27], [-7.14, 6.58, 43.92], [-4.15, 10.81, 43.92], [-4.8, 4.98, 43.31], [-1.86, 9.14, 43.31], [-2.19, 6.25, 42.97], [-2.2, 11.16, 42.38], [-0.77, 7.7, 42.27], [-3.08, 4.43, 42.27], [-3.96, 7.5, 42.16], [-3.98, 12.41, 41.57], [-5.98, 7.15, 41.23], [-4.3, 9.51, 41.23], [-3.67, 5.52, 40.6], [-2.0, 7.88, 40.6], [-1.67, 10.77, 40.26], [-6.27, 9.13, 39.67], [-3.08, 9.33, 39.56], [-5.39, 6.07, 39.56], [0.1, 9.53, 39.45], [-4.5, 7.88, 38.86], [-7.11, 6.61, 38.52], [-4.17, 10.77, 38.52], [-4.8, 4.98, 37.89], [-1.86, 9.14, 37.89], [-2.19, 6.25, 37.55], [-2.2, 11.16, 36.96], [-0.77, 7.7, 36.85], [-3.08, 4.43, 36.85], [-3.96, 7.5, 36.74], [-3.98, 12.41, 36.15], [-5.98, 7.15, 35.81], [-4.3, 9.51, 35.81], [-3.67, 5.6, 35.24], [-2.04, 7.89, 35.22], [-1.66, 10.74, 34.85], [-6.26, 9.15, 34.29], [-3.06, 9.34, 34.2], [-5.36, 6.01, 34.15], [0.09, 9.45, 33.98], [-4.54, 7.9, 33.52], [-7.09, 6.51, 33.01], [-4.21, 10.82, 33.14], [-4.84, 4.78, 32.57], [-1.95, 9.05, 32.45], [-2.28, 6.26, 31.96], [-2.2, 11.07, 31.49], [-0.65, 7.57, 31.49], [-2.99, 4.32, 31.59], [-3.92, 7.76, 31.47], [-4.07, 12.56, 30.58], [-5.66, 6.57, 30.56], [-3.95, 9.78, 30.67]], "relaxed_positions_A": [[-2.31, 10.26, 8.36], [-4.62, 11.63, 7.55], [-4.61, 6.47, 10.05], [-2.3, 8.11, 10.14], [-2.31, 9.79, 12.41], [-4.62, 11.42, 12.41], [-4.62, 6.53, 14.72], [-2.31, 8.16, 14.72], [-2.31, 9.79, 17.03], [-4.62, 11.42, 17.03], [-4.62, 6.53, 19.34], [-2.31, 8.16, 19.34], [-2.31, 9.79, 21.65], [-4.62, 11.42, 21.65], [-4.62, 6.53, 23.95], [-2.31, 8.16, 23.95], [-2.24, 9.65, 26.34], [-4.48, 11.35, 26.26], [-4.97, 6.96, 28.47], [-2.23, 8.11, 28.72], [2.3, 3.73, 8.36], [0.0, 5.1, 7.55], [-4.61, 13.0, 10.05], [-6.92, 8.11, 10.14], [2.31, 3.26, 12.41], [0.0, 4.9, 12.41], [0.0, 0.0, 14.72], [-6.92, 8.16, 14.72], [-6.92, 9.79, 17.03], [0.0, 4.9, 17.03], [0.0, 0.0, 19.34], [-6.92, 8.16, 19.34], [2.31, 3.26, 21.65], [0.0, 4.9, 21.65], [0.0, 0.0, 23.95], [-6.92, 8.16, 23.95], [2.3, 3.43, 26.07], [-0.08, 4.85, 26.17], [-8.93, 6.62, 28.42], [-7.1, 8.79, 28.57], [-2.31, 3.73, 8.36], [-4.62, 5.1, 7.55], [0.01, 6.47, 10.05], [2.31, 8.11, 10.14], [-2.31, 3.26, 12.41], [-4.62, 4.9, 12.41], [0.0, 6.53, 14.72], [-2.31, 1.63, 14.72], [-2.31, 3.26, 17.03], [-4.62, 4.9, 17.03], [0.0, 6.53, 19.34], [2.31, 8.16, 19.34], [-2.31, 3.26, 21.65], [-4.62, 4.9, 21.65], [0.0, 6.53, 23.95], [-2.31, 1.63, 23.95], [-2.38, 3.29, 26.22], [-4.69, 4.96, 26.39], [0.07, 6.51, 28.39], [2.45, 7.9, 28.18], [-0.26, 2.21, 48.46], [2.26, 5.78, 48.45], [-6.8, 9.51, 48.19], [2.53, 7.81, 47.73], [-5.59, 11.04, 47.68], [-7.84, 7.86, 47.68], [0.59, 4.29, 47.66], [0.67, 9.12, 47.39], [-1.43, 3.96, 46.59], [0.23, 6.3, 46.59], [0.91, 2.18, 45.94], [2.68, 4.68, 45.94], [2.95, 7.51, 45.64], [-1.65, 5.87, 45.14], [1.49, 6.08, 44.97], [-0.8, 2.84, 44.97], [-4.53, 12.8, 44.86], [0.11, 4.63, 44.27], [-2.52, 3.32, 43.92], [0.47, 7.55, 43.92], [-0.19, 1.72, 43.31], [2.75, 5.88, 43.31], [-6.81, 9.52, 42.97], [2.41, 7.9, 42.38], [-5.39, 10.96, 42.27], [-7.7, 7.7, 42.27], [0.65, 4.24, 42.16], [0.64, 9.15, 41.57], [-1.36, 3.89, 41.23], [0.31, 6.25, 41.24], [0.95, 2.26, 40.6], [2.62, 4.62, 40.6], [2.95, 7.52, 40.26], [-1.65, 5.87, 39.67], [1.53, 6.07, 39.56], [-0.78, 2.81, 39.56], [-4.51, 12.8, 39.45], [0.12, 4.62, 38.86], [-2.5, 3.35, 38.52], [0.44, 7.52, 38.52], [-0.19, 1.72, 37.89], [2.75, 5.88, 37.89], [-6.81, 9.52, 37.55], [2.41, 7.9, 36.96], [-5.39, 10.96, 36.85], [-7.7, 7.7, 36.85], [0.65, 4.24, 36.74], [0.64, 9.15, 36.15], [-1.36, 3.89, 35.82], [0.31, 6.25, 35.82], [0.95, 2.22, 35.16], [2.62, 4.63, 35.18], [2.92, 7.54, 34.79], [-1.63, 5.86, 34.25], [1.54, 6.08, 34.12], [-0.79, 2.81, 34.15], [-4.51, 12.86, 34.03], [0.18, 4.56, 33.48], [-2.48, 3.67, 33.39], [0.09, 7.29, 33.32], [-0.02, 1.73, 32.42], [2.8, 5.94, 32.43], [-6.72, 9.48, 32.02], [2.65, 7.9, 31.2], [-5.3, 10.95, 31.46], [-7.49, 7.6, 31.42], [0.54, 4.15, 31.4], [0.75, 9.0, 31.33], [-1.36, 3.52, 30.78], [0.52, 6.16, 30.5], [-4.88, 5.48, 48.46], [-2.36, 9.05, 48.45], [-2.18, 6.25, 48.19], [-2.08, 11.08, 47.73], [-0.97, 7.78, 47.68], [-3.22, 4.6, 47.68], [-4.02, 7.55, 47.66], [-3.95, 12.39, 47.39], [-6.04, 7.22, 46.59], [-4.39, 9.57, 46.59], [-3.71, 5.44, 45.94], [-1.94, 7.95, 45.94], [-1.66, 10.78, 45.64], [-6.27, 9.13, 45.14], [-3.13, 9.34, 44.97], [-5.41, 6.11, 44.97], [0.09, 9.54, 44.86], [-4.51, 7.89, 44.27], [-7.14, 6.58, 43.92], [-4.15, 10.81, 43.92], [-4.81, 4.99, 43.31], [-1.86, 9.15, 43.31], [-2.19, 6.25, 42.97], [-2.21, 11.16, 42.38], [-0.78, 7.7, 42.27], [-3.08, 4.44, 42.27], [-3.96, 7.5, 42.16], [-3.98, 12.41, 41.57], [-5.98, 7.15, 41.23], [-4.3, 9.52, 41.24], [-3.67, 5.52, 40.6], [-2.0, 7.89, 40.6], [-1.67, 10.78, 40.26], [-6.27, 9.13, 39.67], [-3.08, 9.33, 39.56], [-5.39, 6.07, 39.56], [0.1, 9.53, 39.45], [-4.5, 7.88, 38.86], [-7.11, 6.62, 38.52], [-4.17, 10.78, 38.52], [-4.81, 4.99, 37.89], [-1.86, 9.15, 37.89], [-2.19, 6.25, 37.55], [-2.21, 11.16, 36.96], [-0.78, 7.7, 36.85], [-3.08, 4.44, 36.85], [-3.96, 7.5, 36.74], [-3.98, 12.41, 36.15], [-5.98, 7.15, 35.82], [-4.3, 9.52, 35.82], [-3.67, 5.61, 35.24], [-2.04, 7.9, 35.22], [-1.66, 10.75, 34.86], [-6.26, 9.15, 34.29], [-3.06, 9.35, 34.2], [-5.35, 6.01, 34.15], [0.08, 9.45, 33.97], [-4.53, 7.9, 33.52], [-7.09, 6.52, 33.02], [-4.19, 10.83, 33.14], [-4.84, 4.79, 32.57], [-1.94, 9.05, 32.46], [-2.29, 6.26, 31.98], [-2.21, 11.08, 31.5], [-0.66, 7.57, 31.49], [-3.01, 4.33, 31.59], [-3.91, 7.78, 31.47], [-4.06, 12.58, 30.58], [-5.66, 6.57, 30.56], [-3.96, 9.8, 30.68]], "largest_force_eV_per_A": 0.042}, "notes_on_the_results": {"warnings": ["r²SCAN inverts InSb's bands, at least with spin–orbit coupling, so its shifts are those of its p and s levels at Γ, which were told apart once beforehand. Its edges are less sure for that."]}, "run_times": ["structure search with the learned potential PET-MAD and D3 (200 atoms): 277 s on 16 vCPUs (Intel Xeon).", "r²SCAN+rVV10 potentials and edges of a bulk crystal in our DFT code, 2 runs (2 to 20 atoms): 5 to 13 s each on 16 vCPUs (AMD EPYC).", "HSE06 band edges of a bulk crystal in our DFT code (2 atoms): 6 s on 16 vCPUs (AMD EPYC).", "HSE06 band edges of a bulk crystal in our DFT code (20 atoms): 14 s on 60 vCPUs (AMD EPYC).", "r²SCAN+rVV10 relaxation of a slab in our DFT code, 3 runs (60 to 200 atoms): 70 to 1,369 s each on 16 vCPUs (AMD EPYC).", "r²SCAN+rVV10 single point of a slab in our DFT code, 3 runs (60 to 200 atoms): 51 to 499 s each on 16 vCPUs (AMD EPYC)."]}